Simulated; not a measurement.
{"formula": "LaNi10Si2", "space_group": "Immm", "property": "orbital make-up of the electronic states", "method": {"name": "r²SCAN, with Löwdin's projections of the states", "program": "our DFT code", "known_error": "In our tests on 61 crystals, our DFT code and VASP agreed within 0.05 eV on a centre and 1 point on a share nine times in ten, but another choice of orbitals often changes a share by 10 to 60% of itself, and typically moves a centre by 0.1 eV, or by 0.3 for an early metal's d and 0.7 for a metal's p."}, "notes": ["Our DFT code projects the states on free atoms' orbitals, made orthogonal by Löwdin's method, and our own script averages over energy, so counts and shares are approximate.", "A shell's centre is the mean energy of the middle 80% of its filled states, over all its element's atoms, and its marks are the means around their 10% and 90% points. Its count includes its share of the bonds, so a formally empty shell has one too.", "Energies are from the Fermi level, and states are counted down to −12 eV, or −17 for La 5d and Si 3p. A shell may have gaps between its marks, so its centre is a mean and needn't be a level. Weight in a distant band can pull a mark far out, and the centre too.", "Densities of states are of both spins, and are converged to about 5%, except beside narrow peaks and in dips. Those at the Fermi level are averaged over about 0.1 eV, so beside a steep edge they take in its tail.", "The rest of the states lies in shells that aren't named, such as most elements' outer s, or in no orbital, as between the atoms. Most metals' empty p shells aren't projected on, so their neighbours' counts and shares take in part of that weight.", "The d shell of La is wide enough to take in part of the neighbours' states, so its weight in the filled states and at the Fermi level can be too high.", "The f shell of La is empty in the free atom, so its count is mixed in from other states, and its weight in the filled states and at the Fermi level depends much on the projection."], "caution": "The crystal's structure or ground state is in some doubt; see the notes after the results.", "structure": {"cell": {"a": 4.708, "b": 7.994, "c": 8.383}, "sites": [["La", "2a", 0, 0, 0], ["Ni", "4g", 0, 0.3482, 0], ["Ni", "4h", 0, 0.2864, 0.5], ["Ni", "4i", 0, 0, 0.358], ["Ni", "8k", 0.25, 0.25, 0.25], ["Si", "4j", 0.5, 0, 0.2588]], "relaxed_in": "r²SCAN", "starting_structure": "a guess, made by putting other elements into a known structure and scaling its cell"}, "values": {"filled_shells": {"La 5d": {"electrons_per_atom": 2.6, "centre_eV": -3.17, "lower_mark_eV": -6.7, "upper_mark_eV": -1.0}, "La 4f": {"electrons_per_atom": 0.3, "centre_eV": -1.97, "lower_mark_eV": -4.2, "upper_mark_eV": -0.5}, "Ni 3d": {"electrons_per_atom": 8.9, "centre_eV": -1.97, "lower_mark_eV": -3.8, "upper_mark_eV": -0.6}, "Si 3p": {"electrons_per_atom": 3.1, "centre_eV": -4.59, "lower_mark_eV": -6.7, "upper_mark_eV": -1.9}}, "states_at_the_fermi_level_per_eV_per_atom": 0.74, "mean_states_per_eV_per_atom_in_ranges_from_the_fermi_level": {"−1.5 to 0 eV": 1.94, "−0.3 to 0 eV": 0.95, "0 to 0.3 eV": 0.67, "0 to 1.5 eV": 0.5}, "shares_at_the_fermi_level_percent": {"Ni 3d": 85, "Si 3p": 5, "La 5d": 2, "the rest": 7}, "states_at_the_fermi_level_per_eV_per_atom_of_its_element": {"La 5d": 0.17, "La 4f": 0.043, "Ni 3d": 0.81, "Si 3p": 0.26}}, "ground_state": {"method": "r²SCAN", "program": "our DFT code", "energy_above_hull_meV_per_atom": 82, "magnetic_order": "ferromagnetic", "kind_of_order_is_decided_in_this_method": false}, "notes_on_the_results": {"notes": ["Within 1.5 eV of the Fermi level the density of states, per eV and atom and averaged over about 0.1 eV, is highest (2.70) at −0.80 eV. Within 1.5 eV of the Fermi level it is lowest (0.38) at +0.90 eV.", "The remaining notes are on the crystal's structure and ground state.", "Another structure of this formula, one built by analogy with a form of TbNi₁₀Si₂, in space group P4/nmm, lies 40 meV per atom below the crystal.", "The magnetic order is undecided, since the lowest states are too close to rank with confidence. DFT often gives a metal weak moments that the real one lacks, so this one's may not be real."]}, "run_times": {"this_property": ["Our DFT code, r²SCAN single point with density of states (13 atoms, 9×9×9 k-mesh, 16×16×16 k-mesh for the density of states, spin-polarised): 6.0 min on 16 vCPUs (Intel Xeon)."]}}